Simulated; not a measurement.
{"material": "P-3m1 HfS₂(0001) on 6H SiC(0001)B", "family": "junctions of semiconductors and insulators", "design": {"substrate": "SiC 6H", "film": "HfS2", "fit": 1}, "method": "One abrupt interface between two stoichiometric slabs in vacuum, at 0 K, with the film strained to the substrate. Indices are on the axes of each space group's standard setting. Each crystal was relaxed beforehand in r²SCAN+rVV10 in VASP. The learned potential PET-MAD ranked its faces and endings, and with D3 chose the arrangement, and but for magnetic metals and some other magnets set the film's thinning and inner displacements and each slab's far face, which DFT holds as they are. r²SCAN+rVV10 in our DFT code (PAW, 480 eV, dipole correction) relaxed up to 6 Å on each side of the interface, and the same atoms of each slab alone, for up to three pairs of endings. The values are those of the pair with the highest work of separation less the cost of its two cuts, which is the potential's less what the bare slabs gain in DFT. Band edges are those of the unstrained bulk crystals in HSE06, plus any spin–orbit shift from r²SCAN in VASP, lined up by the atoms' potentials in each slab's middle, and followed to the interface along any field there.", "check_against_measurements": {"summary": "The valence offsets were compared with published measurements on 103 pairs, whatever face was measured, and the conduction offsets on 40, many of them derived from measured gaps. They were 0.91 and 0.93 eV off (root mean square). Half of the valence offsets were within 0.38 eV, but 19 missed by over 1 eV, and the worst by 3.9 eV. Sorted afterwards, those with a face that is said to be made neutral by a partly filled plane, or with a warning of a field, did no better than predicting no change, and those with a gap of over 6 eV were about 1.2 eV off. The work and the dipole are unchecked. About a fifth of the library was added after this comparison: most of its magnets, ordered alloys and semimetals, every crystal of over 24 atoms, and those with Pr, Nd or a noble gas.", "properties": {"valence offset": {"bar": "missed, with a mean error in a change of 0.92 eV, against a bar of 0.35 and 1.76 for predicting no change", "least_change_taken_as_resolved": "0.95 eV"}, "conduction offset": {"bar": "missed, with a mean error in a change of 0.70 eV, against a bar of 0.35 and 1.42 for predicting no change", "least_change_taken_as_resolved": "0.95 eV"}}}, "warnings": ["Nothing tests how far the two crystals would react in time, or whether this interface could be grown. Other faces, endings or oxygen contents can give very different values."], "caution": "Some of these results are doubtful; see the notes after them.", "substrate": {"formula": "SiC", "space_group": "P6_3mc (6H)", "lattice_lengths_A": [3.074, 3.074, 15.086], "face": "(0001)B", "cells_in_the_ending": 4, "outer_planes_before_relaxing": "Si, C₄ at 1.9 Å, Si₄ at 2.5 Å", "on_the_relaxed_bare_face": "each element's outermost atom lies at a depth of 0.0 Å for Si and 0.9 Å for C", "hse06_gap_eV": 2.91, "r2scan_rvv10_gap_without_spin_orbit_coupling_eV": 2.36, "spin_orbit_coupling_included": false, "bare_ionisation_energy_eV": 5.86, "bare_electron_affinity_eV": 2.94}, "film": {"formula": "HfS2", "space_group": "P-3m1", "lattice_lengths_A": [3.63, 3.63, 5.885], "face": "(0001)", "cells_in_the_ending": 1, "outer_planes_before_relaxing": "S, Hf at 1.4 Å, S at 2.9 Å", "on_the_relaxed_bare_face": "each element's outermost atom lies at a depth of 0.0 Å for S and 1.5 Å for Hf", "note": "The lattice lengths are the unstrained crystal's, and the bare levels the strained film's.", "hse06_gap_eV": 1.85, "r2scan_rvv10_gap_without_spin_orbit_coupling_eV": 1.33, "spin_orbit_coupling_included": true, "bare_ionisation_energy_eV": 6.74, "bare_electron_affinity_eV": 4.89}, "fit": "3 cells of HfS₂(0001) on 4 of SiC(0001)B, with [01-10] along [11-20], in 32.7 Å² and 108 atoms; the film is strained by −2.2% and −2.2% in the plane and +1.9% along its normal", "values": {"valence_offset_eV": -0.69, "conduction_offset_eV": -1.76, "work_of_separation_J_per_m2": 0.79, "shortest_distance_across_A": 2.21, "interface_dipole_eV": 0.19, "alignment": "staggered (type II), with the lower conduction edge in HfS₂ and the higher valence edge in SiC"}, "standard_errors": {"valence_offset_eV": 0.15, "conduction_offset_eV": 0.15, "interface_dipole_eV": 0.15}, "definitions": {"valence_offset_eV": "The film's valence edge less the substrate's.", "conduction_offset_eV": "The film's conduction edge less the substrate's.", "work_of_separation_J_per_m2": "The energy to part the interface into two relaxed slabs, with the film still strained.", "shortest_distance_across_A": "The shortest distance between an atom of the substrate and one of the film.", "interface_dipole_eV": "How far joining raises the film's levels against the substrate's, from where a common vacuum level puts them.", "standard_errors": "Rough allowances for tied endings, a field in a slab, charge in r²SCAN's bands or a semimetal's gap on the k-mesh. They aren't statistical, and leave out the method's own error."}, "search": ["the learned potential PET-MAD, with D3's dispersion, relaxed 30 placings of 3 pairs of endings, and has a work of separation of 1.02 J/m² for this one", "SiC(0001)B is made neutral by a partly filled outer plane, and ends, before relaxing and in 4 cells of its face, in Si, C₄ at 1.9 Å, Si₄ at 2.5 Å", "HfS₂ ends, before relaxing and in one cell of its face, in S, Hf at 1.4 Å, S at 2.9 Å"], "other_endings": ["in the same DFT with SiC ending in another arrangement of the same planes, which ranks 0.04 J/m² behind: valence offset −0.77 eV, conduction offset −1.84 eV, dipole +0.19 eV and work of separation 0.79 J/m², with a bare ionisation energy of 5.78 eV for SiC and S–Si nearest across (its joined cell's furthest atom, of Si, moved 2.00 Å; less sure, for a field in a slab, next to no gap in the joined cell, states deep in a bare slab's gap, a rearranged joined cell and a rearranged bare slab)", "in the same DFT with SiC ending in C₃, Si₄ at 0.6 Å, C₄ at 2.5 Å, which ranks 0.56 J/m² behind: valence offset +0.78 eV, conduction offset −0.28 eV, dipole +0.14 eV and work of separation 0.44 J/m², with a bare ionisation energy of 7.38 eV for SiC and S–C nearest across (its joined cell's furthest atom, of Hf, moved 0.61 Å; less sure, for a field in a slab, next to no gap in the joined cell and states deep in a bare slab's gap)", "another pair of endings ties with the first, in this ranking or in the potential's alone, so its values could have come first"], "bonding": "shortest distance across 2.21 Å (S–Si, the film's atom first); contacts within 1.17 times their covalent radii and 0.7 Å of both atoms' shortest: S–Si 3.1 per nm² at 2.21 Å", "structure": {"cell_A": [[6.149, 0.0, 0.0], [-3.074, 5.325, 0.0], [0.0, 0.0, 57.6]], "symbols": "Si Si Si C C C C Si Si Si Si C C C C Si Si Si Si C C C C Si Si Si Si C C C C Si Si Si Si C C C C Si Si Si Si C C C C Si Si Si Si C C C C Si Si Si Si C C C C Si Si Si Si C C C C Si S Hf S S Hf S S Hf S S Hf S S Hf S S Hf S S Hf S S Hf S S Hf S S Hf S S Hf S S Hf S", "substrate_atoms": 72, "positions_from_the_learned_potential_A": [[1.49, 4.41, 6.63], [-1.49, 4.41, 6.63], [0.0, 1.83, 6.63], [6.15, 0.0, 6.85], [-1.52, 2.67, 6.88], [-0.0, 5.31, 6.88], [1.52, 2.67, 6.88], [0.0, 0.0, 8.85], [4.59, 2.65, 8.74], [3.07, 0.03, 8.74], [1.56, 2.65, 8.74], [1.53, 4.44, 9.39], [3.07, 1.78, 9.41], [-1.53, 4.44, 9.39], [0.0, 1.78, 9.39], [1.54, 4.44, 11.29], [3.07, 1.77, 11.29], [-1.54, 4.44, 11.29], [-0.0, 1.77, 11.29], [4.61, 0.89, 11.91], [3.07, 3.55, 11.91], [1.54, 0.89, 11.91], [-0.0, 3.55, 11.91], [4.61, 0.89, 13.8], [3.07, 3.55, 13.8], [1.54, 0.89, 13.8], [-0.0, 3.55, 13.8], [0.0, 0.0, 14.42], [-1.54, 2.66, 14.42], [3.07, -0.0, 14.42], [1.54, 2.66, 14.42], [0.0, 0.0, 16.31], [-1.54, 2.66, 16.31], [3.07, -0.0, 16.31], [1.54, 2.66, 16.31], [4.61, 0.89, 16.95], [3.07, 3.55, 16.95], [1.54, 0.89, 16.95], [-0.0, 3.55, 16.95], [4.61, 0.89, 18.83], [3.07, 3.55, 18.83], [1.54, 0.89, 18.83], [-0.0, 3.55, 18.83], [1.54, 4.44, 19.46], [3.07, 1.77, 19.46], [-1.54, 4.44, 19.46], [-0.0, 1.77, 19.46], [1.54, 4.44, 21.34], [3.07, 1.77, 21.34], [-1.54, 4.44, 21.34], [-0.0, 1.77, 21.34], [0.0, 0.0, 21.97], [-1.54, 2.66, 21.97], [3.07, -0.0, 21.97], [1.54, 2.66, 21.97], [3.06, 5.31, 23.87], [4.61, 2.66, 23.84], [0.01, 5.31, 23.87], [1.54, 2.68, 23.87], [1.54, 4.43, 24.61], [3.08, 1.78, 24.43], [-1.54, 4.43, 24.43], [-0.01, 1.78, 24.43], [1.54, 4.43, 26.7], [3.01, 1.73, 26.31], [-1.54, 4.51, 26.31], [0.06, 1.74, 26.31], [4.61, 1.01, 27.03], [3.18, 3.49, 27.03], [1.54, 0.88, 26.84], [-0.1, 3.49, 27.03], [4.61, 2.66, 27.99], [3.58, 0.88, 50.97], [5.62, 0.88, 49.5], [1.52, 4.43, 48.03], [3.58, 0.89, 45.02], [5.63, 0.89, 43.55], [1.53, 4.44, 42.07], [3.58, 0.89, 39.03], [5.63, 0.89, 37.55], [1.53, 4.44, 36.08], [3.61, 0.91, 33.13], [-0.46, 0.81, 31.69], [1.53, 4.43, 30.18], [0.5, 2.66, 50.97], [2.55, 2.65, 49.5], [1.52, 0.88, 48.03], [0.5, 2.66, 45.02], [2.55, 2.66, 43.55], [1.53, 0.89, 42.07], [0.5, 2.66, 39.03], [2.55, 2.66, 37.55], [1.53, 0.89, 36.08], [0.47, 2.66, 33.14], [2.48, 2.65, 31.69], [1.53, 0.88, 30.16], [3.58, 4.43, 50.97], [-0.52, 4.43, 49.5], [4.6, 2.66, 48.03], [3.58, 4.44, 45.02], [-0.52, 4.44, 43.55], [4.6, 2.66, 42.07], [3.58, 4.44, 39.03], [-0.52, 4.44, 37.55], [4.6, 2.66, 36.08], [3.6, 4.4, 33.13], [-0.48, 4.51, 31.69], [4.61, 2.66, 30.19]], "relaxed_positions_A": [[1.49, 4.41, 6.63], [-1.49, 4.41, 6.63], [0.0, 1.83, 6.63], [6.15, 0.0, 6.85], [-1.52, 2.67, 6.88], [-0.0, 5.31, 6.88], [1.52, 2.67, 6.88], [0.0, 0.0, 8.85], [4.59, 2.65, 8.74], [3.07, 0.03, 8.74], [1.56, 2.65, 8.74], [1.53, 4.44, 9.39], [3.07, 1.78, 9.41], [-1.53, 4.44, 9.39], [0.0, 1.78, 9.39], [1.54, 4.44, 11.29], [3.07, 1.77, 11.29], [-1.54, 4.44, 11.29], [0.0, 1.77, 11.29], [4.61, 0.89, 11.91], [3.07, 3.55, 11.91], [1.54, 0.89, 11.91], [0.0, 3.55, 11.91], [4.61, 0.89, 13.8], [3.07, 3.55, 13.8], [1.54, 0.89, 13.8], [0.0, 3.55, 13.8], [0.0, 0.0, 14.42], [-1.54, 2.66, 14.42], [3.07, 0.0, 14.42], [1.54, 2.66, 14.42], [0.0, 0.0, 16.31], [-1.54, 2.66, 16.31], [3.07, 0.0, 16.31], [1.54, 2.66, 16.31], [4.61, 0.89, 16.95], [3.07, 3.55, 16.95], [1.54, 0.89, 16.95], [0.0, 3.55, 16.95], [4.61, 0.89, 18.83], [3.07, 3.55, 18.83], [1.54, 0.89, 18.83], [0.0, 3.55, 18.83], [1.54, 4.44, 19.46], [3.07, 1.77, 19.46], [-1.54, 4.44, 19.46], [0.0, 1.77, 19.46], [1.54, 4.44, 21.34], [3.07, 1.77, 21.34], [-1.54, 4.44, 21.34], [0.0, 1.77, 21.34], [0.0, 0.0, 21.97], [-1.54, 2.66, 21.97], [3.07, 0.0, 21.97], [1.54, 2.66, 21.97], [3.06, 5.32, 23.88], [4.61, 2.66, 23.84], [0.01, 5.32, 23.88], [1.54, 2.68, 23.88], [1.54, 4.44, 24.62], [3.08, 1.78, 24.44], [-1.54, 4.43, 24.44], [-0.0, 1.78, 24.44], [1.54, 4.44, 26.68], [3.02, 1.74, 26.31], [-1.54, 4.5, 26.31], [0.05, 1.74, 26.31], [4.61, 1.0, 27.05], [3.18, 3.49, 27.05], [1.54, 0.89, 26.86], [-0.1, 3.49, 27.05], [4.61, 2.66, 27.98], [3.58, 0.88, 51.0], [5.63, 0.87, 49.53], [1.53, 4.43, 48.06], [3.58, 0.88, 45.05], [5.63, 0.88, 43.57], [1.53, 4.43, 42.1], [3.58, 0.88, 39.05], [5.63, 0.88, 37.58], [1.53, 4.43, 36.11], [3.62, 0.92, 33.13], [-0.46, 0.81, 31.67], [1.54, 4.43, 30.17], [0.51, 2.66, 51.0], [2.56, 2.65, 49.53], [1.53, 0.88, 48.06], [0.51, 2.66, 45.05], [2.56, 2.66, 43.57], [1.53, 0.88, 42.1], [0.51, 2.66, 39.05], [2.56, 2.66, 37.58], [1.53, 0.88, 36.11], [0.46, 2.67, 33.13], [2.47, 2.64, 31.67], [1.53, 0.88, 30.13], [3.58, 4.43, 51.0], [-0.52, 4.42, 49.53], [4.6, 2.66, 48.06], [3.58, 4.43, 45.05], [-0.51, 4.43, 43.57], [4.61, 2.66, 42.1], [3.58, 4.43, 39.05], [-0.51, 4.43, 37.58], [4.61, 2.66, 36.11], [3.6, 4.39, 33.13], [-0.48, 4.52, 31.68], [4.61, 2.66, 30.2]], "largest_force_eV_per_A": 0.017}, "notes_on_the_results": {"warnings": ["The slab of SiC carries a field, by which its levels are put 0.98 eV higher at the interface than in its middle. The values are less sure for that.", "Alone, the slab of SiC has states deep in its gap, as a face that isn't fully reconstructed does. Its bare levels, the dipole and the work may therefore be far from a real surface's, and so may the line-up where the crystals hardly bond.", "The joined cell has next to no gap in r²SCAN, so the offsets depend on how the states there are filled.", "The joined cell has rearranged, moving an atom of Si in SiC by 2.0 Å, and another search could end elsewhere.", "Alone, the slab of SiC has rearranged, moving an atom of Si by 2.0 Å. Its bare levels are that slab's, and the work is measured against it."]}, "run_times": ["structure search with the learned potential PET-MAD and D3 (108 atoms): 320 s on 16 vCPUs (AMD EPYC).", "r²SCAN+rVV10 potentials and edges of a bulk crystal in our DFT code, 2 runs (3 to 12 atoms): 5 to 10 s each on 16 vCPUs (AMD EPYC).", "HSE06 band edges of a bulk crystal in our DFT code, 2 runs (3 to 12 atoms): 8 to 13 s each on 16 vCPUs (AMD EPYC, Intel Xeon).", "r²SCAN+rVV10 relaxation of a slab in our DFT code, 7 runs (36 to 108 atoms): 26 to 296 s each on 16 vCPUs (AMD EPYC).", "r²SCAN+rVV10 single point of a slab in our DFT code, 7 runs (36 to 108 atoms): 19 to 94 s each on 16 vCPUs (AMD EPYC)."]}